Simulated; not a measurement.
{"material": "P6₃/mmc Ta₂AlC(0001) on P-3m1 Bi₄GeTe₇(0001)", "family": "metals on semiconductors and insulators", "design": {"substrate": "Bi4GeTe7", "film": "Ta2AlC", "fit": 1}, "method": "Our DFT code. r²SCAN+rVV10 with PAW at 480 eV and a dipole correction, on two stoichiometric slabs that meet at one interface, in vacuum. A metal's slab is about 12 Å thick, and another's about 18 to 22 Å, or less in the densest crystals. The learned potential PET-MAD, with D3, thins the strained film, relaxes each slab's far face, and searches the placings of a few stored endings. It moves a magnetic metal, and some other magnets, only as a whole, and those thin as a usual metal does. For up to three pairs of endings, DFT then relaxes up to 6 Å on each side of the interface, with the rest of the film rigid, and the same atoms of each slab alone. The values are those of the pair with the highest work of separation less the cost of its two cuts, which is the potential's less what the bare slabs gain in DFT. Band edges are the unstrained bulk crystals' in HSE06, plus spin–orbit shifts from r²SCAN in VASP where an element is as heavy as Cu (in a magnet, only with Se, Br, Te or I). They are lined up by the atoms' potentials in each slab's middle, and followed to the interface along any field there. Where a metal's carriers enter r²SCAN's own bands, they are read just behind the relaxed atoms. The crystals were relaxed once beforehand in VASP's r²SCAN+rVV10, and PET-MAD ranked their faces.", "check_against_measurements": {"summary": "The barriers were compared with published measurements on 249 pairs, whatever face was measured and with a pair's two barriers related by its measured gap, and were 0.45 eV off for electrons and 0.53 for holes (root mean square), with the largest misses on wide gaps. Their differences between two substrates under one metal beat predicting none, though for electrons only narrowly without the gaps of over 5 eV, but those between two metals on one substrate didn't: they were 0.44 eV off against 0.38, though 70% of those measured at 0.2 eV or more had the right sign. The works were compared with those of 62 pairs, mostly from liquid drops on ceramics or glass and then raised by 28% (the median by which the solid metals' calculated surface energies exceed their liquids' measured surface tensions), and were 0.76 J/m² too high on average, most of all on nitrides, SiC and diamond, and their differences were worse than predicting none (1.04 against 0.54 J/m²). The dipole is unchecked. Where two metals' barriers were calculated to differ by 0.65 eV or more, the measured difference was typically a third of that, so a ranking of metals is the calculation's, and may not hold in real contacts. The 25 electron barriers that were calculated at 0.6 eV or less, with 1.5 eV or more for holes, were 0.5 eV too low on average. About a fifth of the library was added after this comparison: most of its magnets, ordered alloys and semimetals, every crystal of over 24 atoms, and those with Pr, Nd or a noble gas. Eleven electron barriers with those metals, seven of them Cr's, were then 0.77 eV off, or 0.43 without Cr on BN, which was 2.2 eV too low. Three more were stopped unfinished.", "properties": {"electron barrier": {"bar": "missed, with an error in a change of substrate of 0.63 eV, against a bar of 0.40 and 1.31 for predicting no change", "least_change_taken_as_resolved": "0.65 eV"}, "hole barrier": {"bar": "missed, with an error in a change of substrate of 0.80 eV, against a bar of 0.40 and 1.71 for predicting no change", "least_change_taken_as_resolved": "0.8 eV"}}, "failed": {"a barrier's change between two metals on one substrate": "an error of 0.44 eV, against a bar of 0.40 and 0.38 for predicting no change", "work of separation": "an error in a change of 1.04 J/m², against a bar of 0.45 and 0.54 for predicting no change"}}, "known_limit": "Against measurements of liquid metals on crystals with a gap, this method's works of separation did worse than predicting no change. They are those of ideal, clean faces, and can be many times the measured ones, above all on diamond, SiC and nitrides.", "no_result": "The band edges of bulk Bi₄GeTe₇ couldn't be calculated, so no DFT was run on the interface. The electrons did not reach self-consistency.", "run_times": ["r²SCAN+rVV10 potentials and edges of a bulk crystal in our DFT code (12 atoms): 7 s on 16 vCPUs (AMD EPYC).", "HSE06 band edges of a bulk crystal in our DFT code (12 atoms): 29 s on 16 vCPUs (AMD EPYC).", "a step, with no result: 416 s on 16 vCPUs (AMD EPYC).", "structure search with the learned potential PET-MAD and D3 (188 atoms): 414 s on 16 vCPUs (AMD EPYC)."]}